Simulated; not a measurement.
{"material": "amorphous Ge₃₀S₅₈.₈Te₁₁.₂", "family": "chalcogenide glasses", "design": {"Ge": 30, "As": 0, "Sb": 0, "Si": 0, "Ga": 0, "chalcogens": {"S": 84, "Te": 16}}, "nominal_atomic_percent": {"Ge": 30, "S": 58.8, "Te": 11.2}, "method": "One small cell of this glass, which a learned potential quenched from the melt. r²SCAN-D3 in the DFT code relaxed the atoms without spin, in a cell whose volume the potential had set, and HSE06 was run on the result. A gap lies between a cell's highest filled and lowest empty levels at Γ. The gap without tail states leaves about four orbitals per hundred atoms out of each band. The formation energy is from the elements' crystals, with no correction. The quench is many orders of magnitude faster than any real melt's, and the glass has no hydrogen or pores, so a deposited film may be denser or lighter. This composition may crystallise or unmix when it is really melted. In tests r²SCAN-D3 lowered the potential's resting cells by 20 to 75 meV/atom, so the potential's structures are approximate.", "check_against_measurements": "None of these values has been checked against measurements.", "atoms_in_the_cell": {"Ge": 24, "S": 47, "Te": 9}, "shows_crystalline_order": false, "formation_energy_ev_per_atom": -0.211, "r2scan_gap_ev": 1.736, "r2scan_gap_without_tail_states_ev": 2.076, "hse06_gap_ev": 2.365, "hse06_gap_without_tail_states_ev": 2.683, "relaxation": {"converged": true, "steps": 17, "energy_change_ev": -1.468, "largest_force_left_ev_per_angstrom": 0.039}, "structure_from_the_learned_potential": {"cubic_cell_side_angstrom": 13.555, "positions_angstrom": {"Ge": [[8.582, 9.129, 6.434], [12.219, 12.133, 5.126], [9.21, 11.191, 0.118], [0.948, 6.512, 13.487], [6.746, 9.642, 0.871], [9.27, 12.758, 10.763], [3.315, 4.638, 7.866], [8.912, 3.849, 3.407], [8.799, 2.741, 6.037], [6.495, 6.273, 12.878], [3.755, 12.711, 9.379], [10.235, 5.935, 6.005], [5.194, 4.378, 10.951], [0.01, 3.576, 11.744], [6.586, 9.025, 4.29], [10.618, 1.727, 11.475], [3.676, 1.099, 7.125], [3.839, 6.972, 5.132], [1.701, 7.206, 3.149], [6.836, 3.337, 8.391], [11.813, 12.136, 2.245], [0.089, 13.446, 13.093], [6.082, 11.014, 10.983], [1.562, 10.984, 11.272]], "S": [[6.985, 11.645, 13.292], [1.974, 0.678, 0.419], [7.271, 3.952, 4.917], [4.751, 3.127, 6.889], [7.641, 12.037, 9.5], [5.488, 8.267, 13.208], [0.491, 12.919, 10.984], [7.855, 1.42, 7.498], [2.78, 10.56, 13.093], [6.432, 9.821, 6.378], [5.924, 2.401, 10.302], [8.826, 9.038, 4.216], [13.537, 9.384, 11.268], [2.442, 0.931, 8.97], [5.845, 6.924, 4.105], [10.11, 5.712, 3.762], [6.725, 5.989, 10.652], [5.031, 12.936, 7.543], [3.137, 4.741, 10.111], [9.749, 12.736, 1.641], [13.031, 7.231, 3.106], [10.289, 3.994, 7.133], [8.636, 7.005, 7.183], [2.771, 10.708, 9.404], [2.558, 5.408, 4.172], [11.894, 10.441, 3.696], [11.642, 4.926, 11.969], [8.355, 5.994, 0.543], [8.709, 0.835, 12.212], [10.888, 0.363, 9.73], [0.289, 11.791, 6.612], [10.33, 11.058, 11.77], [2.445, 0.871, 5.281], [10.28, 12.535, 6.18], [5.656, 10.307, 2.726], [9.827, 1.949, 4.222], [12.216, 1.703, 13.117], [4.993, 4.628, 13.161], [2.622, 7.371, 1.136], [8.927, 9.151, 0.955], [4.837, 12.966, 11.26], [12.701, 0.135, 3.573], [2.614, 8.758, 4.496], [3.982, 6.729, 7.347], [10.296, 3.864, 10.849], [0.975, 4.313, 0.183], [12.99, 11.531, 0.477]], "Te": [[10.384, 10.608, 7.611], [13.266, 5.651, 8.497], [2.231, 12.004, 5.202], [12.333, 7.591, 0.824], [1.037, 3.785, 6.984], [1.395, 7.441, 11.056], [3.159, 12.297, 1.174], [8.396, 3.62, 0.881], [12.524, 7.168, 6.34]]}}, "structure_relaxed_by_dft": {"cubic_cell_side_angstrom": 13.555, "positions_angstrom": {"Ge": [[8.425, 9.212, 6.492], [12.196, 11.852, 5.062], [8.91, 11.274, 0.235], [1.477, 6.457, 13.365], [6.545, 9.65, 0.981], [9.081, 12.766, 10.776], [3.067, 4.685, 8.059], [8.919, 4.047, 3.226], [8.856, 2.813, 5.772], [6.728, 6.389, 12.746], [3.651, 13.13, 9.478], [10.089, 6.149, 5.873], [5.548, 4.468, 10.873], [0.389, 3.384, 11.728], [6.423, 8.993, 4.448], [10.797, 1.514, 11.49], [3.403, 1.244, 7.073], [3.741, 6.797, 5.293], [1.766, 6.843, 3.134], [7.017, 3.545, 8.113], [11.641, 11.904, 2.23], [13.52, 13.232, 13.222], [5.738, 11.383, 11.191], [1.774, 10.907, 11.335]], "S": [[6.687, 11.763, 0.039], [1.717, 0.175, 0.962], [7.192, 3.772, 4.621], [4.351, 3.286, 6.838], [7.375, 12.243, 9.588], [5.562, 8.288, 13.109], [0.579, 12.786, 11.151], [7.984, 1.561, 7.343], [3.236, 10.673, 13.012], [6.23, 9.829, 6.516], [6.449, 2.62, 10.116], [8.631, 9.253, 4.283], [0.366, 9.183, 11.193], [2.104, 1.093, 8.877], [5.759, 6.87, 4.316], [9.739, 6.071, 3.645], [6.787, 6.295, 10.503], [4.936, 13.321, 7.639], [3.382, 4.599, 10.287], [9.605, 12.704, 1.778], [13.175, 6.428, 2.694], [10.143, 4.218, 6.99], [8.562, 7.116, 7.23], [2.919, 10.983, 9.404], [2.624, 5.133, 4.326], [11.83, 10.166, 3.619], [12.042, 4.701, 11.861], [8.735, 6.17, 0.181], [8.795, 0.871, 12.263], [10.907, 0.078, 9.795], [0.306, 11.552, 6.515], [9.805, 10.906, 11.836], [2.381, 0.814, 5.124], [10.38, 12.454, 6.211], [5.422, 10.193, 2.836], [10.097, 2.28, 3.992], [12.297, 1.556, 13.233], [5.379, 4.649, 13.092], [2.941, 7.278, 1.323], [8.718, 9.219, 1.114], [4.609, 13.477, 11.386], [12.596, 13.434, 3.528], [2.357, 8.446, 4.651], [3.913, 6.686, 7.515], [10.994, 3.527, 10.528], [1.56, 4.271, 13.549], [12.557, 11.344, 0.304]], "Te": [[10.275, 10.572, 7.692], [13.103, 6.667, 8.397], [2.255, 11.967, 5.186], [12.841, 7.594, 0.613], [0.517, 4.154, 7.976], [1.978, 7.36, 10.971], [2.338, 11.505, 1.567], [8.84, 3.824, 0.663], [12.404, 7.298, 5.861]]}}, "run_times": ["a learned potential's quench at 0.5 K/ps in LAMMPS, 4 melts to a run, 4 runs (400 to 401 atoms): 5,592 to 7,645 s each on 4 vCPUs (AMD EPYC).", "a learned potential's quench of 6 small cells in LAMMPS (80 atoms): 206 s on 4 vCPUs (AMD EPYC).", "r²SCAN-D3 relaxation, 6 runs (80 atoms): 102 to 468 s each on 16 vCPUs (AMD EPYC, Intel Xeon).", "r²SCAN-D3 single point, 6 runs (80 atoms): 7 to 22 s each on 16 vCPUs (AMD EPYC, Intel Xeon).", "HSE06 single point, 6 runs (80 atoms): 17 to 56 s each on 16 vCPUs (AMD EPYC, Intel Xeon)."]}